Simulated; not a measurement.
{"material": "Pc Ag₂ZnSiS₄(010) on P6₃/mmc Na₃As(10-11)", "family": "junctions of semiconductors and insulators", "design": {"substrate": "Na3As", "film": "Ag2ZnSiS4", "fit": 1}, "method": "One abrupt interface between two stoichiometric slabs in vacuum, at 0 K, with the film strained to the substrate. Indices are on the axes of each space group's standard setting. Each crystal was relaxed beforehand in r²SCAN+rVV10 in VASP. The learned potential PET-MAD ranked its faces and endings, and with D3 chose the arrangement, and but for magnetic metals and some other magnets set the film's thinning and inner displacements and each slab's far face, which DFT holds as they are. r²SCAN+rVV10 in our DFT code (PAW, 480 eV, dipole correction) relaxed up to 6 Å on each side of the interface, and the same atoms of each slab alone, for up to three pairs of endings. The values are those of the pair with the highest work of separation less the cost of its two cuts, which is the potential's less what the bare slabs gain in DFT. Band edges are those of the unstrained bulk crystals in HSE06, plus any spin–orbit shift from r²SCAN in VASP, lined up by the atoms' potentials in each slab's middle, and followed to the interface along any field there.", "check_against_measurements": {"summary": "The valence offsets were compared with published measurements on 103 pairs, whatever face was measured, and the conduction offsets on 40, many of them derived from measured gaps. They were 0.91 and 0.93 eV off (root mean square). Half of the valence offsets were within 0.38 eV, but 19 missed by over 1 eV, and the worst by 3.9 eV. Sorted afterwards, those with a face that is said to be made neutral by a partly filled plane, or with a warning of a field, did no better than predicting no change, and those with a gap of over 6 eV were about 1.2 eV off. The work and the dipole are unchecked. About a fifth of the library was added after this comparison: most of its magnets, ordered alloys and semimetals, every crystal of over 24 atoms, and those with Pr, Nd or a noble gas.", "properties": {"valence offset": {"bar": "missed, with a mean error in a change of 0.92 eV, against a bar of 0.35 and 1.76 for predicting no change", "least_change_taken_as_resolved": "0.95 eV"}, "conduction offset": {"bar": "missed, with a mean error in a change of 0.70 eV, against a bar of 0.35 and 1.42 for predicting no change", "least_change_taken_as_resolved": "0.95 eV"}}}, "warnings": ["Nothing tests how far the two crystals would react in time, or whether this interface could be grown. Other faces, endings or oxygen contents can give very different values."], "caution": "Some of these results are doubtful; see the notes after them.", "substrate": {"formula": "Na3As", "space_group": "P6_3/mmc", "lattice_lengths_A": [5.011, 5.011, 8.929], "face": "(10-11)", "cells_in_the_ending": 1, "outer_planes_before_relaxing": "Na, Na₂ at 0.6 Å, As at 1.3 Å, As at 1.9 Å", "on_the_relaxed_bare_face": "each element's outermost atom lies at a depth of 0.0 Å for Na and 1.2 Å for As", "hse06_gap_eV": 0.72, "r2scan_rvv10_gap_without_spin_orbit_coupling_eV": 0.69, "spin_orbit_coupling_included": true, "bare_ionisation_energy_eV": 2.9, "bare_electron_affinity_eV": 2.19}, "film": {"formula": "Ag2ZnSiS4", "space_group": "Pc", "lattice_lengths_A": [6.402, 6.529, 10.095], "face": "(010)", "cells_in_the_ending": 1, "outer_planes_before_relaxing": "AgZnS₂, SiS at 1.0 Å, AgS at 1.3 Å", "on_the_relaxed_bare_face": "each element's outermost atom lies at a depth of 0.0 Å for S, 0.9 Å for Ag, 1.1 Å for Zn and 1.2 Å for Si", "note": "The lattice lengths are the unstrained crystal's, and the bare levels the strained film's.", "hse06_gap_eV": 2.98, "r2scan_rvv10_gap_without_spin_orbit_coupling_eV": 2.24, "spin_orbit_coupling_included": true, "bare_ionisation_energy_eV": 6.68, "bare_electron_affinity_eV": 3.69}, "fit": "2 cells of Ag₂ZnSiS₄(010) on 2 of Na₃As(10-11), with [001] along [1-210], in 99.5 Å² and 192 atoms; the film is strained by +1.8% and −2.9% in the plane and +0.5% along its normal", "values": {"valence_offset_eV": -1.43, "conduction_offset_eV": 0.83, "work_of_separation_J_per_m2": 0.78, "shortest_distance_across_A": 2.38, "interface_dipole_eV": 2.34, "alignment": "straddling (type I), with the lower conduction edge in Na₃As and the higher valence edge in Na₃As"}, "standard_errors": {}, "definitions": {"valence_offset_eV": "The film's valence edge less the substrate's.", "conduction_offset_eV": "The film's conduction edge less the substrate's.", "work_of_separation_J_per_m2": "The energy to part the interface into two relaxed slabs, with the film still strained.", "shortest_distance_across_A": "The shortest distance between an atom of the substrate and one of the film.", "interface_dipole_eV": "How far joining raises the film's levels against the substrate's, from where a common vacuum level puts them."}, "search": ["the learned potential PET-MAD, with D3's dispersion, relaxed 32 placings of 2 pairs of endings, and has a work of separation of 0.85 J/m² for this one", "Na₃As ends, before relaxing and in one cell of its face, in Na, Na₂ at 0.6 Å, As at 1.3 Å, As at 1.9 Å", "Ag₂ZnSiS₄ ends, before relaxing and in one cell of its face, in AgZnS₂, SiS at 1.0 Å, AgS at 1.3 Å"], "other_endings": ["in the same DFT with Na₃As ending in Na, Na₂ at 1.3 Å, As at 2.0 Å, As at 2.6 Å, which ranks 0.17 J/m² behind: valence offset −2.18 eV, conduction offset +0.08 eV, dipole +1.62 eV and work of separation 0.64 J/m², with a bare ionisation energy of 2.88 eV for Na₃As and Zn–As nearest across (its joined cell's furthest atom, of Na, moved 2.87 Å; less sure, for a rearranged joined cell and a rearranged bare slab)"], "bonding": "shortest distance across 2.38 Å (Zn–As, the film's atom first); contacts within 1.17 times their covalent radii and 0.7 Å of both atoms' shortest: Zn–As 1.0 per nm² at 2.38 Å, Ag–As 2.0 per nm² at 2.49–2.50 Å, S–Na 9.0 per nm² at 2.70–2.90 Å, Ag–Na 7.0 per nm² at 2.88–3.18 Å, Si–Na 1.0 per nm² at 3.22 Å", "structure": {"cell_A": [[-10.021, 0.0, 0.0], [-2.505, -9.927, 0.0], [0.0, 0.0, 56.0]], "symbols": "Na Na Na As As Na Na Na Na Na Na As As Na Na Na Na Na Na As As Na Na Na Na Na Na As As Na Na Na Na Na Na As As Na Na Na Na Na Na As As Na Na Na Na Na Na As As Na Na Na Na Na Na As As Na Na Na Na Na Na As As Na Na Na Na Na Na As As Na Na Na Na Na Na As As Na Na Na Na Na Na As As Na Na Na S Ag S Zn S Si Ag S S Ag Si S Zn S Ag S S Ag S Zn S Si Ag S S Ag Si S Zn S Ag S S Ag S Zn S Si Ag S S Ag Si S Zn S Ag S S Ag S Zn S Si Ag S S Ag Si S Zn S Ag S S Ag S Zn S Si Ag S S Ag Si S Zn S Ag S S Ag S Zn S Si Ag S S Ag Si S Zn S Ag S", "substrate_atoms": 96, "positions_from_the_learned_potential_A": [[-5.01, -5.62, 7.13], [-7.53, -2.77, 7.26], [-7.52, -9.65, 7.38], [-5.01, -8.2, 8.26], [-5.02, -2.91, 8.65], [-7.51, -0.77, 9.56], [-7.52, -7.39, 9.37], [-5.02, -5.53, 10.18], [-7.52, -3.62, 10.58], [-5.01, -1.59, 11.34], [-5.01, -8.21, 11.38], [-7.52, -6.21, 12.01], [-7.52, -0.93, 12.66], [-7.52, -8.87, 13.3], [-5.01, -5.58, 13.31], [-7.52, -3.59, 13.95], [-5.01, -1.66, 14.62], [-5.01, -9.6, 15.26], [-7.52, -6.31, 15.27], [-5.01, -4.32, 15.91], [-7.52, -8.96, 16.56], [-5.01, -6.97, 17.2], [-7.52, -3.68, 17.21], [-5.01, -1.69, 17.85], [-5.01, -9.69, 18.52], [-7.52, -7.7, 19.16], [-5.01, -4.41, 19.17], [-7.52, -2.42, 19.81], [-5.01, -7.07, 20.46], [-7.52, -5.08, 21.1], [-5.01, -1.79, 21.11], [-5.01, -9.72, 21.75], [-7.52, -7.79, 22.42], [-5.01, -5.8, 23.06], [-7.52, -2.51, 23.07], [-5.01, -0.52, 23.71], [-7.47, -5.19, 24.34], [-4.9, -3.04, 25.14], [-5.05, -9.66, 24.86], [-7.65, -7.76, 25.84], [-4.99, -6.04, 25.92], [-7.51, -3.95, 26.96], [-4.81, -0.31, 27.24], [-4.85, -8.48, 27.44], [-5.14, -2.94, 28.36], [-7.81, -1.37, 28.52], [-8.49, -9.48, 30.25], [-5.72, -5.86, 29.0], [-10.02, -5.62, 7.13], [-2.51, -2.77, 7.26], [-2.51, -9.65, 7.38], [-10.02, -8.2, 8.26], [-10.03, -2.91, 8.65], [-2.5, -0.77, 9.56], [-2.51, -7.39, 9.37], [-10.03, -5.53, 10.18], [-2.51, -3.62, 10.58], [-10.02, -1.59, 11.34], [-10.02, -8.21, 11.38], [-2.51, -6.21, 12.01], [-2.51, -0.93, 12.66], [-2.51, -8.87, 13.3], [-10.02, -5.58, 13.31], [-2.51, -3.59, 13.95], [-10.02, -1.66, 14.62], [-10.02, -9.6, 15.26], [-2.51, -6.31, 15.27], [-10.02, -4.32, 15.91], [-2.51, -8.96, 16.56], [-10.02, -6.97, 17.2], [-2.51, -3.68, 17.21], [-10.02, -1.69, 17.85], [-10.02, -9.69, 18.52], [-2.51, -7.7, 19.16], [-10.02, -4.41, 19.17], [-2.51, -2.42, 19.81], [-10.02, -7.07, 20.46], [-2.51, -5.08, 21.1], [-10.02, -1.79, 21.11], [-10.02, -9.72, 21.75], [-2.51, -7.79, 22.42], [-10.02, -5.8, 23.06], [-2.51, -2.51, 23.07], [-10.02, -0.52, 23.71], [-2.54, -5.17, 24.42], [-10.08, -3.24, 24.95], [-7.49, -0.02, 25.13], [-2.31, -7.84, 25.84], [-10.02, -5.88, 26.35], [-2.66, -4.3, 27.37], [-0.36, -0.72, 26.76], [-9.95, -8.51, 27.63], [-10.08, -3.35, 27.85], [-2.39, -1.81, 29.24], [-2.38, -8.65, 29.28], [-9.71, -6.28, 29.62], [-6.01, -2.2, 48.87], [-5.08, -4.25, 47.94], [-9.36, -5.22, 48.49], [-8.06, -6.88, 47.75], [-2.53, -4.03, 47.9], [-11.28, -5.75, 47.7], [-7.86, -3.29, 47.54], [-9.69, -1.45, 47.12], [-4.72, -1.31, 45.6], [-9.41, -8.27, 45.51], [-10.02, -0.76, 45.11], [-7.48, -3.98, 45.06], [-6.53, -2.0, 44.34], [-8.12, -0.29, 44.3], [-9.83, -4.49, 44.29], [-1.08, -2.33, 44.15], [-6.11, -2.31, 42.05], [-4.82, -4.46, 41.92], [-9.42, -5.28, 41.89], [-7.82, -6.96, 41.89], [-2.48, -3.96, 41.14], [-11.32, -5.72, 41.03], [-8.2, -3.3, 40.85], [-9.75, -1.32, 40.65], [-4.74, -1.32, 39.0], [-9.45, -8.26, 38.8], [-10.06, -0.76, 38.62], [-7.49, -3.96, 38.51], [-6.58, -1.99, 37.76], [-8.17, -0.31, 37.75], [-9.83, -4.46, 37.72], [-1.1, -2.32, 37.6], [-6.12, -2.25, 35.42], [-4.89, -4.4, 35.4], [-9.4, -5.2, 35.29], [-7.86, -6.92, 35.38], [-2.5, -3.95, 34.73], [-11.3, -5.65, 34.49], [-8.24, -3.16, 34.25], [-9.75, -1.14, 34.23], [-4.76, -1.19, 32.24], [-10.27, -8.58, 32.57], [-0.24, -0.93, 32.17], [-7.36, -3.87, 31.96], [-5.64, -2.87, 30.7], [-8.53, -0.44, 31.06], [-8.98, -3.53, 30.09], [-1.11, -2.65, 31.45], [-2.25, -7.16, 48.87], [-11.35, -9.22, 47.94], [-3.1, -0.26, 48.49], [-1.79, -1.91, 47.75], [-8.79, -8.99, 47.9], [-5.01, -0.78, 47.7], [-4.1, -8.26, 47.54], [-5.93, -6.42, 47.12], [-10.99, -6.27, 45.6], [-3.15, -3.3, 45.51], [-6.26, -5.73, 45.11], [-3.72, -8.95, 45.06], [-2.77, -6.97, 44.34], [-4.36, -5.26, 44.3], [-6.07, -9.45, 44.29], [-7.34, -7.3, 44.15], [-2.35, -7.28, 42.05], [-11.08, -9.42, 41.92], [-3.16, -0.31, 41.89], [-1.56, -1.99, 41.89], [-8.74, -8.93, 41.14], [-5.05, -0.76, 41.03], [-4.44, -8.26, 40.85], [-5.99, -6.28, 40.65], [-11.01, -6.28, 39.0], [-3.19, -3.3, 38.8], [-6.31, -5.72, 38.62], [-3.73, -8.93, 38.51], [-2.82, -6.96, 37.76], [-4.42, -5.28, 37.75], [-6.07, -9.42, 37.72], [-7.36, -7.28, 37.6], [-2.33, -7.26, 35.47], [-10.9, -9.3, 35.44], [-3.22, -0.33, 35.32], [-1.55, -1.95, 35.36], [-8.66, -8.86, 34.42], [-5.05, -0.76, 34.32], [-4.48, -8.24, 34.4], [-6.02, -6.25, 34.18], [-11.09, -6.23, 32.43], [-3.39, -3.29, 32.42], [-6.37, -5.75, 32.14], [-4.1, -9.15, 31.97], [-3.15, -7.12, 32.26], [-4.38, -5.41, 31.37], [-5.46, -8.67, 29.84], [-7.35, -7.15, 30.93]], "relaxed_positions_A": [[-5.01, -5.62, 7.13], [-7.53, -2.77, 7.26], [-7.52, -9.65, 7.38], [-5.01, -8.2, 8.26], [-5.02, -2.91, 8.65], [-7.51, -0.77, 9.56], [-7.52, -7.39, 9.37], [-5.02, -5.53, 10.18], [-7.52, -3.62, 10.58], [-5.01, -1.59, 11.34], [-5.01, -8.21, 11.38], [-7.52, -6.21, 12.01], [-7.52, -0.93, 12.66], [-7.52, -8.87, 13.3], [-5.01, -5.58, 13.31], [-7.52, -3.59, 13.95], [-5.01, -1.66, 14.62], [-5.01, -9.6, 15.26], [-7.52, -6.31, 15.27], [-5.01, -4.32, 15.91], [-7.52, -8.96, 16.56], [-5.01, -6.97, 17.2], [-7.52, -3.68, 17.21], [-5.01, -1.69, 17.85], [-5.01, -9.69, 18.52], [-7.52, -7.7, 19.16], [-5.01, -4.41, 19.17], [-7.52, -2.42, 19.81], [-5.01, -7.07, 20.46], [-7.52, -5.08, 21.1], [-5.01, -1.79, 21.11], [-5.01, -9.72, 21.75], [-7.52, -7.79, 22.42], [-5.01, -5.8, 23.06], [-7.52, -2.51, 23.07], [-5.01, -0.52, 23.71], [-7.48, -5.19, 24.35], [-4.93, -3.07, 25.1], [-5.05, -9.69, 24.88], [-7.65, -7.77, 25.81], [-4.99, -6.09, 25.93], [-7.49, -3.99, 26.98], [-4.82, -0.31, 27.23], [-4.85, -8.51, 27.48], [-5.13, -2.92, 28.42], [-7.82, -1.4, 28.51], [-8.46, -9.51, 30.19], [-5.67, -5.87, 29.03], [-10.02, -5.62, 7.13], [-2.51, -2.77, 7.26], [-2.51, -9.65, 7.38], [-10.02, -8.2, 8.26], [-10.03, -2.91, 8.65], [-2.5, -0.77, 9.56], [-2.51, -7.39, 9.37], [-10.03, -5.53, 10.18], [-2.51, -3.62, 10.58], [-10.02, -1.59, 11.34], [-10.02, -8.21, 11.38], [-2.51, -6.21, 12.01], [-2.51, -0.93, 12.66], [-2.51, -8.87, 13.3], [-10.02, -5.58, 13.31], [-2.51, -3.59, 13.95], [-10.02, -1.66, 14.62], [-10.02, -9.6, 15.26], [-2.51, -6.31, 15.27], [-10.02, -4.32, 15.91], [-2.51, -8.96, 16.56], [-10.02, -6.97, 17.2], [-2.51, -3.68, 17.21], [-10.02, -1.69, 17.85], [-10.02, -9.69, 18.52], [-2.51, -7.7, 19.16], [-10.02, -4.41, 19.17], [-2.51, -2.42, 19.81], [-10.02, -7.07, 20.46], [-2.51, -5.08, 21.1], [-10.02, -1.79, 21.11], [-10.02, -9.72, 21.75], [-2.51, -7.79, 22.42], [-10.02, -5.8, 23.06], [-2.51, -2.51, 23.07], [-10.02, -0.52, 23.71], [-2.53, -5.18, 24.43], [-10.07, -3.24, 24.96], [-7.49, -0.01, 25.1], [-2.31, -7.85, 25.83], [-10.03, -5.88, 26.32], [-2.66, -4.31, 27.36], [-0.33, -0.73, 26.77], [-9.94, -8.53, 27.62], [-10.07, -3.38, 27.88], [-2.35, -1.81, 29.24], [-2.35, -8.62, 29.28], [-9.62, -6.27, 29.53], [-6.03, -2.15, 48.94], [-5.11, -4.21, 48.01], [-9.39, -5.18, 48.56], [-8.08, -6.83, 47.82], [-2.55, -3.98, 47.97], [-11.3, -5.7, 47.77], [-7.88, -3.25, 47.6], [-9.71, -1.41, 47.18], [-4.75, -1.26, 45.67], [-9.44, -8.22, 45.57], [-10.04, -0.72, 45.18], [-7.5, -3.94, 45.12], [-6.55, -1.96, 44.41], [-8.14, -0.25, 44.36], [-9.85, -4.44, 44.36], [-1.1, -2.29, 44.21], [-6.13, -2.27, 42.11], [-4.84, -4.41, 41.99], [-9.45, -5.23, 41.96], [-7.84, -6.91, 41.96], [-2.5, -3.92, 41.21], [-11.34, -5.68, 41.1], [-8.22, -3.25, 40.92], [-9.78, -1.27, 40.72], [-4.77, -1.27, 39.06], [-9.47, -8.22, 38.87], [-10.09, -0.71, 38.68], [-7.51, -3.92, 38.57], [-6.6, -1.95, 37.82], [-8.2, -0.27, 37.82], [-9.85, -4.42, 37.79], [-1.12, -2.27, 37.67], [-6.13, -2.23, 35.51], [-4.9, -4.38, 35.43], [-9.42, -5.16, 35.37], [-7.88, -6.88, 35.42], [-2.51, -3.93, 34.78], [-11.3, -5.63, 34.55], [-8.21, -3.17, 34.25], [-9.74, -1.17, 34.29], [-4.79, -1.15, 32.33], [-10.24, -8.59, 32.61], [-0.23, -0.92, 32.22], [-7.37, -3.88, 31.98], [-5.65, -2.86, 30.73], [-8.52, -0.45, 31.1], [-9.04, -3.52, 30.15], [-1.16, -2.62, 31.52], [-2.28, -7.12, 48.94], [-11.37, -9.17, 48.01], [-3.12, -0.21, 48.56], [-1.82, -1.87, 47.82], [-8.81, -8.94, 47.97], [-5.03, -0.74, 47.77], [-4.13, -8.21, 47.6], [-5.95, -6.37, 47.18], [-11.01, -6.23, 45.67], [-3.17, -3.26, 45.57], [-6.28, -5.68, 45.18], [-3.74, -8.9, 45.12], [-2.8, -6.92, 44.41], [-4.38, -5.21, 44.36], [-6.1, -9.41, 44.36], [-7.36, -7.25, 44.21], [-2.37, -7.23, 42.11], [-11.1, -9.37, 41.99], [-3.18, -0.27, 41.96], [-1.58, -1.95, 41.96], [-8.76, -8.88, 41.21], [-5.08, -0.71, 41.1], [-4.46, -8.22, 40.92], [-6.02, -6.24, 40.72], [-11.03, -6.24, 39.06], [-3.21, -3.25, 38.87], [-6.33, -5.68, 38.68], [-3.76, -8.88, 38.57], [-2.84, -6.91, 37.82], [-4.44, -5.23, 37.82], [-6.1, -9.38, 37.79], [-7.38, -7.23, 37.67], [-2.34, -7.23, 35.55], [-10.97, -9.3, 35.48], [-3.23, -0.3, 35.41], [-1.56, -1.92, 35.4], [-8.7, -8.84, 34.54], [-5.07, -0.73, 34.4], [-4.48, -8.25, 34.44], [-6.03, -6.25, 34.23], [-11.07, -6.23, 32.5], [-3.45, -3.26, 32.48], [-6.38, -5.76, 32.18], [-4.08, -9.13, 32.04], [-3.13, -7.1, 32.33], [-4.38, -5.41, 31.43], [-5.41, -8.68, 29.91], [-7.33, -7.18, 30.98]], "largest_force_eV_per_A": 0.032}, "notes_on_the_results": {"warnings": ["The joined cell has rearranged, moving an atom of Na in Na₃As by 2.3 Å and an atom of Ag in Ag₂ZnSiS₄ by 1.6 Å, and another search could end elsewhere.", "The crystals have begun to react or mix, and the values include that. These atoms have lost at least half of their shortest bonds to their own crystal, and are bonded to the other: 1 S of Ag₂ZnSiS₄ (from Zn to Na)."]}, "run_times": ["structure search with the learned potential PET-MAD and D3 (192 atoms): 339 s on 16 vCPUs (AMD EPYC).", "r²SCAN+rVV10 potentials and edges of a bulk crystal in our DFT code, 2 runs (8 to 16 atoms): 5 to 14 s each on 16 vCPUs (AMD EPYC).", "HSE06 band edges of a bulk crystal in our DFT code, 2 runs (8 to 16 atoms): 8 to 9 s each on 16 vCPUs (AMD EPYC, Intel Xeon).", "r²SCAN+rVV10 relaxation of a slab in our DFT code, 5 runs (96 to 192 atoms): 46 to 681 s each on 16 vCPUs (Intel Xeon).", "r²SCAN+rVV10 single point of a slab in our DFT code, 5 runs (96 to 192 atoms): 63 to 282 s each on 16 vCPUs (Intel Xeon)."]}